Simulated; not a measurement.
{"series": "Adsorption of HF on hydroxylated (0001) faces of semiconductors, beyond DFT", "what_changes": "the compound", "about": "These values are gathered from the members' own records, and the series may have further members that aren't given here. A pair of members is compared in the methods that have both. The methods disagree on it if two put it in opposite orders, each by more than any stated margin, and it's otherwise too close to tell if one is within that margin. Signs are counted likewise. A percentage is null where the mean size is within the margin. Agreement between methods doesn't show that they're right.", "quantities": [{"quantity": "adsorption energy, in eV", "methods_and_checks": ["Plane-wave PAW DFT, with one adsorbate in a periodic slab's cell. A learned potential proposed the poses, r²SCAN+rVV10 relaxed the best, and the other functionals took its lowest structure, which they relaxed again on metals and left as it was elsewhere, so another form may be lower in them. Each value is for the lowest structure found in which the adsorbate stays whole, counted from the clean slab and the free adsorbate, and is negative for binding. A member that reacted in every start, or in effect in its lowest structure, is missing. Reactions weren't searched for and no barrier was calculated, so a member with no remark on a lower product may be only metastable too. Members can also differ in their cell, as each one's coverage shows, and unlike surfaces in their slab's thickness and in how fully they're ended. The methods beyond DFT are single points on r²SCAN+rVV10's structures. The RPA takes the whole slab and PBEsol's orbitals, and rSE adds renormalised single excitations. A CCSD(T)-corrected value is RPA+rSE's on the slab, or failing that r²SCAN+rVV10's, plus CCSD(T)'s difference from it on a capped cluster."], "members": [{"member": "4H-SiC(0001), with one OH on each top Si atom", "note": "1.0 per nm²; hydrogen-bonded; in r²SCAN+rVV10 its class is unchecked against measurements; in CCSD(T) its class is unchecked against measurements", "CCSD(T)-corrected": -0.4, "RPA+rSE": -0.46, "RPA": -0.33, "r²SCAN+rVV10": -0.53, "rev-vdW-DF2": -0.48, "RPBE-D3": -0.36, "HSE06-D3": -0.47, "ωB97M-V": -0.43}, {"member": "GaN(0001), with OH on three in four of the top Ga atoms and H₂O on the rest", "note": "1.0 per nm²; H bonded to the surface's O at 1.26 Å, hydrogen-bonded; counted from a metastable form of the clean slab; in r²SCAN+rVV10 its class is unchecked against measurements; in RPA+rSE its class is unchecked against measurements", "RPA+rSE": -0.85, "RPA": -0.68, "r²SCAN+rVV10": -0.96, "rev-vdW-DF2": -0.9, "RPBE-D3": -0.71, "HSE06-D3": -0.9, "ωB97M-V": -0.8}, {"member": "hydroxylated wurtzite ZnO(0001), with 5.6 bridging OH per nm²", "note": "0.9 per nm²; H partly bonded to the surface's Zn at 2.20 Å, hydrogen-bonded; the search also met a lower product of a reaction, at -1.71 eV in r²SCAN+rVV10; in r²SCAN+rVV10 its class is unchecked against measurements; in RPA+rSE its class is unchecked against measurements", "RPA+rSE": -0.45, "RPA": -0.32, "r²SCAN+rVV10": -0.57, "rev-vdW-DF2": -0.38, "RPBE-D3": -0.37, "HSE06-D3": -0.46, "ωB97M-V": -0.46}], "agreement": {"margin": 0.05, "all methods": {"on_each_member's_sign": {"agree": 3, "disagree": 0}, "on_each_pair's_order": {"agree": 2, "disagree": 0, "too_close_to_tell": 1}}, "RPA against RPA+rSE": {"on_each_member's_sign": {"agree": 3, "disagree": 0}, "on_each_pair's_order": {"agree": 2, "disagree": 0, "too_close_to_tell": 1}, "mean_difference": 0.143, "mean_absolute_difference_as_percent_of_the_mean_size": 24.4, "mean_absolute_difference_in_changes_between_members_as_percent_of_their_mean_size": 10.0}, "r²SCAN+rVV10 against RPA+rSE": {"on_each_member's_sign": {"agree": 3, "disagree": 0}, "on_each_pair's_order": {"agree": 2, "disagree": 0, "too_close_to_tell": 1}, "mean_difference": -0.1, "mean_absolute_difference_as_percent_of_the_mean_size": 17.0, "mean_absolute_difference_in_changes_between_members_as_percent_of_their_mean_size": 12.5}, "rev-vdW-DF2 against RPA+rSE": {"on_each_member's_sign": {"agree": 3, "disagree": 0}, "on_each_pair's_order": {"agree": 2, "disagree": 0, "too_close_to_tell": 1}, "mean_difference": 0.0, "mean_absolute_difference_as_percent_of_the_mean_size": 8.0, "mean_absolute_difference_in_changes_between_members_as_percent_of_their_mean_size": 30.0}, "RPBE-D3 against RPA+rSE": {"on_each_member's_sign": {"agree": 3, "disagree": 0}, "on_each_pair's_order": {"agree": 2, "disagree": 0, "too_close_to_tell": 1}, "mean_difference": 0.107, "mean_absolute_difference_as_percent_of_the_mean_size": 18.2, "mean_absolute_difference_in_changes_between_members_as_percent_of_their_mean_size": 15.0}, "HSE06-D3 against RPA+rSE": {"on_each_member's_sign": {"agree": 3, "disagree": 0}, "on_each_pair's_order": {"agree": 2, "disagree": 0, "too_close_to_tell": 1}, "mean_difference": -0.0233, "mean_absolute_difference_as_percent_of_the_mean_size": 4.0, "mean_absolute_difference_in_changes_between_members_as_percent_of_their_mean_size": 10.0}, "ωB97M-V against RPA+rSE": {"on_each_member's_sign": {"agree": 3, "disagree": 0}, "on_each_pair's_order": {"agree": 2, "disagree": 0, "too_close_to_tell": 1}, "mean_difference": 0.0233, "mean_absolute_difference_as_percent_of_the_mean_size": 5.1, "mean_absolute_difference_in_changes_between_members_as_percent_of_their_mean_size": 15.0}}}]}